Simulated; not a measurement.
{"formula": "WMo11", "space_group": "Immm", "property": "plasma frequency and Fermi velocity", "method": {"name": "r²SCAN", "program": "The DFT code and BoltzTraP2 26.3.1", "known_error": "In our tests on 28 metals, its plasma frequencies missed the measured ones by 13% in the median and were mostly too high, most of all in the magnets Fe and FeSn, at 1.7 and 2.6 times the measured."}, "caution": "Some of these results are doubtful; see the notes after them.", "values": {"plasma_frequency_eV": null, "rms_fermi_velocity_1e5_m_per_s": null, "resistivity_times_mean_free_path_1e-16_ohm_m2": null}, "structure": {"cell": {"a": 4.458, "b": 6.3, "c": 13.375}, "sites": [["W", "2a", 0, 0, 0], ["Mo", "2d", 0.5, 0, 0.5], ["Mo", "4h", 0, 0.2497, 0.5], ["Mo", "4i", 0, 0, 0.3331], ["Mo", "4j", 0.5, 0, 0.1664], ["Mo", "8l", 0, 0.2501, 0.1667]], "relaxed_in": "r²SCAN", "starting_structure": "a guess, made by putting other elements into another crystal's structure, and relaxing or resizing it with learned potentials"}, "ground_state": {"method": "r²SCAN", "program": "dft", "energy_above_hull_meV_per_atom": 1, "magnetic_order": "none"}, "notes_on_the_results": {"notes": ["The sums over the Fermi surface are at 300 K, without spin–orbit coupling. The plasma frequency is Drude's, unscreened. All electrons are taken to have one mean free path λ, which isn't calculated. Correlations that make electrons heavier are left out. The figures below failed a check, so they are only a guide, and aren't given as values.", "The plasma frequency is 7.41 eV along a, 7.34 along b and 7.24 along c, with a root mean square of 7.33. The root-mean-square velocity is 7.81 × 10⁵ m/s. On their own k-mesh, these sums have 0.53 states per eV and atom at the Fermi level.", "The resistivity times λ is 7.73 × 10⁻¹⁶ Ω m² along a, 7.75 along b and 7.88 along c, with a harmonic mean of 7.79.", "These figures aren't quite converged: between the two densest k-meshes that were used, the lowest, the middle and the highest plasma frequency differ by 0.45, 0.38 and 0.45 eV, and their root mean square by 6%.", "These figures fail our check of the slopes at some points, where the interpolated ones are about 12% too shallow."]}, "run_times": {"this_property": ["r²SCAN single point with band energies, 25 runs (12 atoms, 243 k-points): from 8 s (bands at 77 k-points) to 30 s (bands at 889 k-points) on 16 vCPUs (AMD EPYC), summing to 9.7 min.", "BoltzTraP2, band interpolation and Boltzmann transport, 4 runs (12 atoms): from 11 s (11 bands, 77 irreducible k-points) to 27 s (14 bands, 1,178 irreducible k-points) on 4 vCPUs (AMD EPYC), summing to 67 s.", "BoltzTraP2, band interpolation and Boltzmann transport, 2 runs (12 atoms, 14 bands): 54 s (3,306 irreducible k-points) and 6.0 min (9,786 irreducible k-points) on 32 vCPUs (AMD EPYC).", "Together these used 6.3 vCPU-hours."]}}